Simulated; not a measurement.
{"series": "Adsorption of AlMe3 on fluorinated SiO₂, beyond DFT", "what_changes": "its form and face", "about": "These values are gathered from the members' own records, and the series may have further members that aren't given here. A pair of members is compared in the methods that have both. The methods disagree on it if two put it in opposite orders, each by more than any stated margin, and it's otherwise too close to tell if one is within that margin. Signs are counted likewise. A percentage is null where the mean size is within the margin. Agreement between methods doesn't show that they're right.", "quantities": [{"quantity": "adsorption energy, in eV", "methods_and_checks": ["Plane-wave PAW DFT, with one adsorbate in a periodic slab's cell. A learned potential proposed the poses, r²SCAN+rVV10 relaxed the best, and the other functionals took its lowest structure, which they relaxed again on metals and left as it was elsewhere, so another form may be lower in them. Each value is for the lowest structure found in which the adsorbate stays whole, counted from the clean slab and the free adsorbate, and is negative for binding. A member that reacted in every start, or in effect in its lowest structure, is missing. Reactions weren't searched for and no barrier was calculated, so a member with no remark on a lower product may be only metastable too. Members can also differ in their cell, as each one's coverage shows, and unlike surfaces in their slab's thickness and in how fully they're ended. The methods beyond DFT are single points on r²SCAN+rVV10's structures. The RPA takes the whole slab and PBEsol's orbitals, and rSE adds renormalised single excitations. A CCSD(T)-corrected value is RPA+rSE's on the slab, or failing that r²SCAN+rVV10's, plus CCSD(T)'s difference from it on a capped cluster."], "members": [{"member": "α-quartz SiO₂(0001) with 9.7 F per nm²", "note": "0.7 per nm²; Al partly bonded to the surface's F at 2.19 Å; counted from the monomer, though its vapour can be largely dimers; the search also met a lower product of a reaction, at -1.39 eV in r²SCAN+rVV10; in r²SCAN+rVV10 its class is unchecked against measurements; in CCSD(T) its class is unchecked against measurements", "CCSD(T)-corrected": -0.37, "RPA+rSE": -0.39, "RPA": -0.3, "r²SCAN+rVV10": -0.46, "rev-vdW-DF2": -0.36, "RPBE-D3": -0.33, "HSE06-D3": -0.46, "ωB97M-V": -0.45}, {"member": "α-cristobalite SiO₂(101) with 4.9 F per nm²", "note": "0.6 per nm²; Al partly bonded to the surface's F at 2.23 Å; counted from the monomer, though its vapour can be largely dimers; in r²SCAN+rVV10 its class is unchecked against measurements; in CCSD(T) its class is unchecked against measurements", "CCSD(T)-corrected": -0.43, "RPA+rSE": -0.46, "RPA": -0.34, "r²SCAN+rVV10": -0.53, "rev-vdW-DF2": -0.41, "RPBE-D3": -0.38, "HSE06-D3": -0.53, "ωB97M-V": -0.53}, {"member": "amorphous SiO₂ with 4.1 F per nm²", "note": "0.7 per nm²; Al partly bonded to the surface's F at 2.26 Å, reaching below the outermost atoms; counted from a metastable form of the clean slab; counted from the monomer, though its vapour can be largely dimers; the search also met a lower product of a reaction, at -2.20 eV in r²SCAN+rVV10; in r²SCAN+rVV10 its class is unchecked against measurements; in CCSD(T) its class is unchecked against measurements", "CCSD(T)-corrected": -0.49, "RPA+rSE": -0.52, "RPA": -0.39, "r²SCAN+rVV10": -0.59, "rev-vdW-DF2": -0.47, "RPBE-D3": -0.43, "HSE06-D3": -0.63, "ωB97M-V": -0.61}], "agreement": {"margin": 0.05, "all methods": {"on_each_member's_sign": {"agree": 3, "disagree": 0}, "on_each_pair's_order": {"agree": 1, "disagree": 0, "too_close_to_tell": 2}}, "RPA+rSE against CCSD(T)-corrected": {"on_each_member's_sign": {"agree": 3, "disagree": 0}, "on_each_pair's_order": {"agree": 3, "disagree": 0}, "mean_difference": -0.0267, "mean_absolute_difference_as_percent_of_the_mean_size": 6.2, "mean_absolute_difference_in_changes_between_members_as_percent_of_their_mean_size": 8.3}, "RPA against CCSD(T)-corrected": {"on_each_member's_sign": {"agree": 3, "disagree": 0}, "on_each_pair's_order": {"agree": 1, "disagree": 0, "too_close_to_tell": 2}, "mean_difference": 0.0867, "mean_absolute_difference_as_percent_of_the_mean_size": 20.2, "mean_absolute_difference_in_changes_between_members_as_percent_of_their_mean_size": 25.0}, "r²SCAN+rVV10 against CCSD(T)-corrected": {"on_each_member's_sign": {"agree": 3, "disagree": 0}, "on_each_pair's_order": {"agree": 3, "disagree": 0}, "mean_difference": -0.0967, "mean_absolute_difference_as_percent_of_the_mean_size": 22.5, "mean_absolute_difference_in_changes_between_members_as_percent_of_their_mean_size": 8.3}, "rev-vdW-DF2 against CCSD(T)-corrected": {"on_each_member's_sign": {"agree": 3, "disagree": 0}, "on_each_pair's_order": {"agree": 2, "disagree": 0, "too_close_to_tell": 1}, "mean_difference": 0.0167, "mean_absolute_difference_as_percent_of_the_mean_size": 3.9, "mean_absolute_difference_in_changes_between_members_as_percent_of_their_mean_size": 8.3}, "RPBE-D3 against CCSD(T)-corrected": {"on_each_member's_sign": {"agree": 3, "disagree": 0}, "on_each_pair's_order": {"agree": 1, "disagree": 0, "too_close_to_tell": 2}, "mean_difference": 0.05, "mean_absolute_difference_as_percent_of_the_mean_size": 11.6, "mean_absolute_difference_in_changes_between_members_as_percent_of_their_mean_size": 16.7}, "HSE06-D3 against CCSD(T)-corrected": {"on_each_member's_sign": {"agree": 3, "disagree": 0}, "on_each_pair's_order": {"agree": 3, "disagree": 0}, "mean_difference": -0.11, "mean_absolute_difference_as_percent_of_the_mean_size": 25.6, "mean_absolute_difference_in_changes_between_members_as_percent_of_their_mean_size": 41.7}, "ωB97M-V against CCSD(T)-corrected": {"on_each_member's_sign": {"agree": 3, "disagree": 0}, "on_each_pair's_order": {"agree": 3, "disagree": 0}, "mean_difference": -0.1, "mean_absolute_difference_as_percent_of_the_mean_size": 23.3, "mean_absolute_difference_in_changes_between_members_as_percent_of_their_mean_size": 33.3}}}]}